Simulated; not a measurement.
{"property": "nucleation of a metal on a surface: a small cluster, flat against heaped", "metal": "W", "atoms": 2, "substrate": "monolayer 1T-HfS₂", "series": ["W clusters on monolayer 1T-HfS₂, by the number of atoms", "Clusters of 2 atoms on monolayer 1T-HfS₂, by the metal", "Clusters of 2 W atoms, by the substrate"], "slab": "It's one free-standing layer. Its cell has 48 atoms.", "method": "Plane-wave PAW DFT, with a dipole correction, a 2×2 k-mesh and 0.03 eV of Gaussian smearing, from which the energies are extrapolated to none. r²SCAN+rVV10 (cutoff 450 eV) chose the structures. PBEsol (420 eV) and rev-vdW-DF2 (420 eV) relaxed those again wherever they give a value, with no wider search. Each of these has its own lattice constant. HSE06+D3(BJ) (420 eV) gives single points on r²SCAN+rVV10's structures. In the DFT code each final energy had a search for lower electronic states with collinear spins, which doesn't try every magnetic order. There is no spin–orbit, zero-point or thermal term, and no vibrations were calculated. The free atom is in each method's lowest state, which needn't be the real atom's.", "search": "The learned potentials PET-MAD-S v1.6.0 and PET-OMat-S v1.0.0 (with D3) and a third one relaxed 366 random, grown and altered starts, and any that split or came within 4.3 Å of its periodic image was dropped. r²SCAN+rVV10 at 450 eV on a 1×1 k-mesh shifted off Γ began to relax 20 of their low structures, and went on with 4, of which 4 had the full settings. A potential also chose some of the relaxations' steps, but every structure here ends on DFT's own forces (at most 0.06 eV/Å, or 0.08 in the other relaxed methods).", "definitions": "A cluster is heaped if an atom sits on top of others, or stands over 1.2 Å above one and clearly further from the slab, so an upright one counts. Any other is called flat, and can be tilted, puckered or even three-dimensional. Either may be a saddle. One under which a bond of the slab has parted counts apart, as reacted. Reactions, alloying and defects weren't searched for. But for their difference, the energies are of the lower of flat and heaped, and a positive binding is a gain.", "known_errors": "This method missed our own marks against measurements. In r²SCAN+rVV10, dimers' binding on metals had a median error of 47% (0.09 eV; always guessing the measured median gives 34%), too strong in 6 of 14, with the right sign in 10 of 11 changes over 0.1 eV. Lone atoms' binding, nearly all on metals, had a median error of 26% (0.53 eV; always guessing the measured median gives 15%), too strong in 21 of 26, with the right sign in 48 of 62 changes over 0.1 eV. Whether the flat cluster of six is the lower gave the observed wetting in 50 of 59 pairs, and wrongly said 'wets' in 9 and 'does not wet' in 0, while guessing that metals alone are wetted gets 50. No nitride, silica or passivated face was among these. A search of twice the effort from another seed, on 25 random pairs of this sort, ended over 0.1 eV lower for 8 of 129 structures and as much higher for 1 (by at most 1.2 eV, or 11% of that one's binding against free atoms). It found 6 forms that the first hadn't, and missed 3. With a denser mesh (and a metal one layer thicker) or a wider sheet, the binding per atom of 12 clusters of four against free atoms moved by at most 0.09 eV (2%). Heaped less flat moved by at most 0.11 eV (10% of its mean size), but for one case whose new search missed the lowest heap, by 2.0 eV.", "doubts": ["Some of these results are doubtful; see the notes after them."], "energies_eV": {"heaped less flat, for the whole cluster (positive if flat is lower)": {"r²SCAN+rVV10": 0.66, "PBEsol": 1.06, "rev-vdW-DF2": 0.76, "HSE06+D3(BJ)": 0.72}, "binding per atom, against lone adatoms": {"r²SCAN+rVV10": -0.38, "PBEsol": -0.48, "rev-vdW-DF2": -0.33, "HSE06+D3(BJ)": -0.52}, "binding of the last atom, against a lone adatom": {"r²SCAN+rVV10": -0.76, "PBEsol": -0.95, "rev-vdW-DF2": -0.66, "HSE06+D3(BJ)": -1.04}, "energy per atom over the bulk metal": {"r²SCAN+rVV10": 4.39, "PBEsol": 3.94, "rev-vdW-DF2": 3.96}, "binding per atom, against free atoms": {"r²SCAN+rVV10": 3.96, "PBEsol": 5.2, "rev-vdW-DF2": 4.78, "HSE06+D3(BJ)": 3.96}}, "agreement_on_the_sign": {"heaped less flat, for the whole cluster (positive if flat is lower)": "all 4 methods agree", "binding per atom, against lone adatoms": "all 4 methods agree"}, "reacted_over_the_lowest_intact_in_r²SCAN+rVV10_eV": -1.28, "structures_in_r²SCAN+rVV10": {"surface_cell_ang": [[14.53, 0.0], [7.27, 12.59]], "flat": {"shape": "a line", "raised_atoms": 0, "distances_between_neighbours_ang": [2.3], "each_atom's_nearest_in_the_slab_ang": ["S 2.30, S 2.35", "S 2.31, S 2.36"], "heights_over_the_clean_slab's_highest_atom_but_H_ang": [1.08, 1.1], "largest_move_of_a_slab_atom_but_H_ang": 0.55, "bader_charge_e": 1.2, "atoms'_Hirshfeld_moments_muB": [0.0, 0.0], "moment_of_the_cell_muB": 0.0, "highest_filled_and_lowest_empty_level_on_the_mesh_from_the_vacuum_eV": [-4.68, -4.46], "binding_within_the_cluster_lifted_off_and_frozen_eV": 3.49, "binding_of_that_frozen_cluster_to_the_slab_eV": 4.42, "distance_to_its_periodic_image_ang": 12.2, "atoms_from_its_middle_ang": ["W -0.57 0.99 -0.01", "W 0.57 -0.99 0.01"], "nearest_slab_atoms_ang": ["S -1.56 -0.91 -0.87", "S 0.84 2.55 -1.07", "S 2.62 -0.54 -1.06", "Hf 0.61 -1.62 -2.64", "Hf -1.11 1.36 -2.67", "S -2.87 2.44 -1.04", "S 0.67 -3.71 -1.03"]}, "heaped": {"shape": "a line", "raised_atoms": 1, "distances_between_neighbours_ang": [2.22], "each_atom's_nearest_in_the_slab_ang": ["S 3.81", "S 2.36, S 2.36, S 2.36"], "heights_over_the_clean_slab's_highest_atom_but_H_ang": [3.18, 0.96], "largest_move_of_a_slab_atom_but_H_ang": 0.11, "bader_charge_e": 0.87, "atoms'_Hirshfeld_moments_muB": [2.4, -0.8], "moment_of_the_cell_muB": 0.0, "highest_filled_and_lowest_empty_level_on_the_mesh_from_the_vacuum_eV": [-4.9, -4.68], "binding_within_the_cluster_lifted_off_and_frozen_eV": 3.66, "binding_of_that_frozen_cluster_to_the_slab_eV": 3.6, "distance_to_its_periodic_image_ang": 14.5, "atoms_from_its_middle_ang": ["W 0.00 0.00 1.11", "W 0.00 0.00 -1.11"], "nearest_slab_atoms_ang": ["S 1.89 -1.09 -2.01", "S -1.89 -1.09 -2.01", "S 0.00 2.19 -2.01", "Hf 0.00 -2.12 -3.51", "Hf 1.83 1.06 -3.51", "Hf -1.83 1.06 -3.51"]}, "reacted": {"shape": "a line", "distances_between_neighbours_ang": [2.38], "each_atom's_nearest_in_the_slab_ang": ["S 2.38, S 2.39, S 2.70", "S 2.39, S 2.39, S 2.70"], "heights_over_the_clean_slab's_highest_atom_but_H_ang": [0.7, 0.7], "slab_bonds_parted": {"Hf–S": 1}, "largest_move_of_a_slab_atom_but_H_ang": 1.32, "bader_charge_e": 0.88, "atoms'_Hirshfeld_moments_muB": [0.6, 0.6], "moment_of_the_cell_muB": 2.0, "highest_filled_and_lowest_empty_level_on_the_mesh_from_the_vacuum_eV": [-5.38, -4.77], "distance_to_its_periodic_image_ang": 12.2, "atoms_from_its_middle_ang": ["W -0.59 1.03 0.00", "W 0.59 -1.03 0.00"], "nearest_slab_atoms_ang": ["S 1.78 1.03 0.17", "S -0.96 -2.69 -0.74", "S -2.81 0.51 -0.74", "S 2.65 -2.68 -0.57", "S -0.99 3.64 -0.57", "Hf -0.84 -0.49 -2.33", "Hf 2.65 -0.49 -1.94", "Hf 0.90 2.54 -1.94"]}}, "states_in_HSE06+D3(BJ)": {"flat": {"moment_of_the_cell_muB": 0.0, "highest_filled_and_lowest_empty_level_on_the_mesh_from_the_vacuum_eV": [-4.7, -4.29]}, "heaped": {"moment_of_the_cell_muB": 0.0, "highest_filled_and_lowest_empty_level_on_the_mesh_from_the_vacuum_eV": [-4.99, -4.52]}, "clean slab": {"band_edges_from_the_vacuum_on_a_3x3_mesh_through_Gamma_eV": [-7.02, -4.89]}, "D3's_part_of_heaped_less_flat_which_can_jump_with_coordination_eV": 0.36}, "lone_adatom": {"binding_against_the_free_atom_eV": {"r²SCAN+rVV10": 4.34, "PBEsol": 5.68, "rev-vdW-DF2": 5.11, "HSE06+D3(BJ)": 4.48}, "in_r²SCAN+rVV10": {"each_atom's_nearest_in_the_slab_ang": ["S 2.31, S 2.31, S 2.31"], "heights_over_the_clean_slab's_highest_atom_but_H_ang": [0.68], "largest_move_of_a_slab_atom_but_H_ang": 0.19, "bader_charge_e": 0.7, "atoms'_Hirshfeld_moments_muB": [0.0], "moment_of_the_cell_muB": 0.0, "highest_filled_and_lowest_empty_level_on_the_mesh_from_the_vacuum_eV": [-5.71, -4.64]}}, "free_atom's_unpaired_electrons": {"r²SCAN+rVV10": 6.0, "PBEsol": 6.0, "rev-vdW-DF2": 6.0, "HSE06+D3(BJ)": 6.0}, "bulk_metal_cohesive_energy_eV": {"r²SCAN+rVV10": 8.35, "PBEsol": 9.14, "rev-vdW-DF2": 8.73}, "clean_slab_in_r²SCAN+rVV10": {"band_edges_from_the_vacuum_on_a_3x3_mesh_through_Gamma_eV": [-6.71, -5.08]}, "notes_on_the_results": {"doubts": ["With 2 W a reacted structure lies lower in r²SCAN+rVV10, so the intact ones that the energies use are only metastable.", "The program questioned the state or energy of the heaped cluster in HSE06+D3(BJ) (dispersion_reference_change)."]}, "run_times": ["relaxations with a learned potential, and not DFT, 6 runs (49 to 50 atoms): 1 to 11 s each on one shared H100.", "search for a cluster's structures on the learned potential PET-MAD-S v1.6.0, 2 runs (49 to 50 atoms): 148 to 257 s each on 8 vCPUs (AMD EPYC, Intel Xeon).", "search for a cluster's structures on the learned potential PET-OMat-S v1.0.0, 2 runs (49 to 50 atoms): 129 to 227 s each on 8 vCPUs (AMD EPYC, Intel Xeon).", "r²SCAN+rVV10 points of a first look at a cluster, in the DFT code, 12 runs (49 to 50 atoms): 219 to 1,687 s each on 8 vCPUs (AMD EPYC, Intel Xeon).", "r²SCAN+rVV10 points of a first look at a cluster (first steps chosen on PET-MAD-S v1.6.0, corrected to them), in the DFT code, 7 runs (49 to 50 atoms): 175 to 753 s each on 8 vCPUs (AMD EPYC, Intel Xeon).", "r²SCAN+rVV10 points of a first look at a cluster (first steps chosen on PET-OMat-S v1.0.0, corrected to them), in the DFT code, 9 runs (49 to 50 atoms): 176 to 831 s each on 8 vCPUs (AMD EPYC, Intel Xeon).", "r²SCAN+rVV10 points that relax a cluster, in the DFT code (50 atoms): 55 s on 8 vCPUs (AMD EPYC).", "r²SCAN+rVV10 points that relax a cluster (first steps chosen on PET-OMat-S v1.0.0, corrected to them), in the DFT code, 2 runs (49 to 50 atoms): 37 to 644 s each on 8 vCPUs (AMD EPYC, Intel Xeon).", "r²SCAN+rVV10 points that relax a cluster (first steps chosen on PET-MAD-S v1.6.0, corrected to them), in the DFT code, 2 runs (50 atoms): 319 to 365 s each on 8 vCPUs (AMD EPYC, AMD EPYC 9755).", "r²SCAN+rVV10 points that relax a cluster, with the search for lower states, in the DFT code (50 atoms): 557 s on 16 vCPUs (Intel Xeon).", "r²SCAN+rVV10 points that relax a cluster, with the search for lower states (first steps chosen on PET-MAD-S v1.6.0, corrected to them), in the DFT code, 2 runs (50 atoms): 410 to 767 s each on 16 vCPUs (AMD EPYC, Intel Xeon).", "r²SCAN+rVV10 points that relax a cluster, with the search for lower states (first steps chosen on PET-OMat-S v1.0.0, corrected to them), in the DFT code, 2 runs (49 to 50 atoms): 317 to 535 s each on 16 vCPUs (AMD EPYC).", "PBEsol points that relax a cluster, with the search for lower states, in the DFT code (50 atoms): 115 s on 16 vCPUs (AMD EPYC).", "rev-vdW-DF2 points that relax a cluster, with the search for lower states, in the DFT code (50 atoms): 529 s on 16 vCPUs (Intel Xeon).", "HSE06+D3(BJ) single point of a cluster on its slab, with the search for lower states, in the DFT code, 3 runs (49 to 50 atoms): 672 to 2,371 s each on 32 vCPUs (Intel Xeon).", "r²SCAN+rVV10 single points of a cluster lifted off its slab, with the search for lower states, in the DFT code, 2 runs (2 atoms): 82 to 271 s each on 8 vCPUs (AMD EPYC 9755).", "PBEsol points that relax a cluster, with the search for lower states (first steps chosen on PET-MAD-S v1.6.0, corrected to them), in the DFT code (50 atoms): 674 s on 16 vCPUs (Intel Xeon Platinum 8259CL).", "rev-vdW-DF2 points that relax a cluster, with the search for lower states (first steps chosen on PET-MAD-S v1.6.0, corrected to them), in the DFT code (50 atoms): 346 s on 16 vCPUs (AMD EPYC).", "r²SCAN+rVV10 scan of a sheet's lattice constant in the DFT code (3 atoms): 15 s on 8 vCPUs (AMD EPYC).", "r²SCAN+rVV10 relaxation of a clean slab (48 atoms): 117 s on 16 vCPUs (AMD EPYC).", "test of whether clusters break a slab's bonds, on the learned potential PET-MAD-S v1.6.0 (52 atoms): 105 s on 4 vCPUs (AMD EPYC).", "test of whether clusters break a slab's bonds, on the learned potential PET-OMat-S v1.0.0 (52 atoms): 121 s on 4 vCPUs (AMD EPYC).", "drawing of a cluster's random starts, 14 runs (49 to 54 atoms): 1 to 3 s each on 4 vCPUs (AMD EPYC).", "PBEsol scan of a sheet's lattice constant in the DFT code (3 atoms): 12 s on 8 vCPUs (AMD EPYC).", "PBEsol relaxation of a clean slab, 2 runs (48 atoms): 10 to 64 s each on 16 vCPUs (AMD EPYC).", "PBEsol points that relax a cluster, with the search for lower states (first steps chosen on PET-OMat-S v1.0.0, corrected to them), in the DFT code (49 atoms): 175 s on 16 vCPUs (Intel Xeon).", "rev-vdW-DF2 scan of a sheet's lattice constant in the DFT code (3 atoms): 22 s on 8 vCPUs (AMD EPYC).", "rev-vdW-DF2 relaxation of a clean slab, 2 runs (48 atoms): 16 to 144 s each on 16 vCPUs (AMD EPYC).", "rev-vdW-DF2 points that relax a cluster, with the search for lower states (first steps chosen on PET-OMat-S v1.0.0, corrected to them), in the DFT code (49 atoms): 150 s on 16 vCPUs (AMD EPYC).", "r²SCAN+rVV10 single point of a clean slab, with the search for lower states, in the DFT code (48 atoms): 104 s on 16 vCPUs (AMD EPYC).", "r²SCAN+rVV10 states of a free atom in the DFT code (1 atoms): 31 s on 8 vCPUs (AMD EPYC).", "r²SCAN+rVV10 relaxation of a bulk metal in the DFT code (1 atoms): 9 s on 8 vCPUs (AMD EPYC).", "r²SCAN+rVV10 single point of a clean slab, for its band edges, in the DFT code (48 atoms): 10 s on one H200.", "PBEsol single point of a clean slab, with the search for lower states, in the DFT code (48 atoms): 49 s on 16 vCPUs (AMD EPYC).", "PBEsol states of a free atom in the DFT code (1 atoms): 13 s on 8 vCPUs (AMD EPYC).", "PBEsol relaxation of a bulk metal in the DFT code (1 atoms): 8 s on 8 vCPUs (AMD EPYC).", "rev-vdW-DF2 single point of a clean slab, with the search for lower states, in the DFT code (48 atoms): 61 s on 16 vCPUs (AMD EPYC).", "rev-vdW-DF2 states of a free atom in the DFT code (1 atoms): 30 s on 8 vCPUs (AMD EPYC).", "rev-vdW-DF2 relaxation of a bulk metal in the DFT code (1 atoms): 12 s on 8 vCPUs (AMD EPYC).", "HSE06+D3(BJ) single point of a clean slab, with the search for lower states, in the DFT code (48 atoms): 37 s on one H200.", "HSE06+D3(BJ) states of a free atom in the DFT code (1 atoms): 27 s on 8 vCPUs (AMD EPYC).", "HSE06+D3(BJ) single point of a clean slab, for its band edges, in the DFT code (48 atoms): 12 s on one H200."]}